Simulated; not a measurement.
{"reaction": "TaH2Br3 + BH3 → TaH3Br2 + BH2Br", "what": "Exchange of ligands in the gas: Br on Ta changes places with H on the B of BH3.", "about": "One reaction of two uncharged molecules in the gas. The first is a precursor for atomic layer or chemical vapour deposition, a fragment of one or the product of its earlier exchanges, and the other a co-reactant, etchant, by-product or radical that it may meet. Such reactions run where doses overlap, and are only analogues of those on a surface. The reaction was listed by rule, so the same pair may react faster in another way, and its molecules may never have been made. Each is taken as a monomer, though some, such as BH3 and many of Al's, dimerise. Formulas show which atoms are joined, and no multiple bonds.", "method": {"program": "PySCF 2.15.1, in Gaussian basis sets with density fitting. Elements beyond Kr have scalar-relativistic core potentials, and lighter ones no relativity.", "search": "The learned potential OrbMol-v2 searched each molecule's shapes, conformers and spins. It sought the path from random guesses with the bonds half made, and by drawing the free molecules together, and followed each saddle down on both sides. Isomers of one complex are taken to interconvert freely.", "structures": "The lowest few forms of each molecule and the lowest path's saddles were relaxed in ωB97X-D3(BJ), in def2-TZVP with def2-SVP on C and H. So were that path's intermediates, and the reactants' complex and the deepest one where the potential binds them by over 34 kJ/mol, in one whole spin. That functional also gave the harmonic vibrations (by finite differences), the dipoles, the Mayer bond orders and the Hirshfeld charges, whose free atoms are spherical, spin-restricted Hartree–Fock ones.", "energies": "Single points on those structures in def2-TZVPD, with no counterpoise correction. ωB97M-V is the main method, and each molecule has the spin that is lowest in it. Open shells are unrestricted, and so is a singlet saddle, pair's complex or molecule with a partly filled d shell, where ωB97X-D3(BJ) finds that lower. Those states were tested for stability only in that functional, from which the others start. The d⁰ molecules of Cr, Ru and Os were tested too, unless a doubt says otherwise, but are taken as open shells only where all four functionals prefer that by 8 kJ/mol or more, since exact exchange favours it. Other singlet molecules are restricted and untested. r²SCAN has no exact exchange, and usually puts barriers too low. Spin–orbit coupling is left out, but for the levels of free O, OH and halogen atoms, which are from separate first-order PBE0 runs in our DFT code.", "CCSD(T)": "On restricted Hartree–Fock orbitals with a frozen core, in def2-TZVPP, plus MP2's change on going to def2-QZVPP. It isn't extrapolated to a complete basis. Transition metals' outer s and p shells, and the d shells of Ga to Br and In to I, are correlated in these valence bases with no counterpoise correction, which overbinds their saddles and complexes (by up to 26 kJ/mol, or 39%, in a few tests in MP2).", "thermal_terms": "Ideal gases at 1 bar, of rigid rotors with unscaled harmonic vibrations, each in one conformer. The entropy of modes under about 100 cm⁻¹ is damped by Grimme's formula. All the methods share these terms.", "rates": "Transition-state theory from the free reactants over each saddle, with Eckart's tunnelling. That is in series with their meeting, as hard spheres 5 Å across, and with the products' parting, by detailed balance with such a meeting (or for a single product, with its falling apart at kT/h). They're forward rates, in the limit of high pressure, with any complex in a steady state. An error of 10 kJ/mol changes one eightfold at 300 °C. The shared entropies' error can be tenfold too, and isn't in the spread."}, "known_errors": ["Against measurements on small molecules, ωB97M-V missed three of our five marks. Its reaction enthalpies are off by 7 kJ/mol on average (8%) in 27 cases with no transition metal, which passed, and by 20 (24%) in 14 with one, which missed. Its 16 rates of abstraction are off threefold on average, which passed. Its 12 other rates are off twentyfold, and their changes between like cases by 106%, which missed. The worst are its only two of transition metals: Ti(NMe2)4 with NH3 is ten million times too slow, for no known reason, and Fe(CO)4 with H2, which changes spin, 20,000 times too fast. Its 20 activation energies are off by 7 kJ/mol (42%), which missed. In that order CCSD(T), which lacks that Ti case, is off by 6%, 16%, elevenfold, eightfold and 21%. Four more cases have no calculated rate. Nearly all the rates are of silanes and germanes, and none is of Mo, W, Ru, Rh or Ir, nor of an exchange between centres, a silylation, an addition to an oxo or a transfer of O.", "In 47 random cases with a rate, most of them small, a separate search from other random starts gave one over ten times higher in 1 (2%), by 300,000 times, and over ten times lower in 2.", "DFT refines only the potential's lowest saddle for a stage, unless that fails. "], "molecules": {"TaH2Br3": {"spin": "singlet", "reacting_bonds": ["Ta–Br 2.41 Å, order 1.18"], "charges_e": ["Ta +0.48"], "dipole_D": 0.52, "symmetry_number": 2}, "BH3": {"spin": "singlet", "reacting_bonds": ["B–H 1.20 Å, order 0.98"], "charges_e": ["B +0.18"], "dipole_D": 0.0, "symmetry_number": 6}, "TaH3Br2": {"spin": "singlet", "reacting_bonds": ["Ta–H 1.74 Å, order 0.97"], "charges_e": ["Ta +0.46"], "dipole_D": 1.37, "symmetry_number": 2}, "BH2Br": {"spin": "singlet", "reacting_bonds": ["B–Br 1.89 Å, order 1.34"], "charges_e": ["B +0.15"], "dipole_D": 0.66, "symmetry_number": 2}}, "reaction_enthalpy_at_298_K_kJ_mol": {"ωB97M-V": 58.6, "PW6B95-D3(BJ)": 69.4, "PBE0-D3(BJ)": 64.2, "r²SCAN-D4": 71.0, "CCSD(T)": 63.5, "range": "12.4 kJ/mol, 19% of their mean size", "signs": "agree"}, "of_which_zero_point_kJ_mol": -1.7, "reaction_entropy_at_298_K_J_mol_K": 27.5, "ωB97M-V_reaction_free_energy_at_1_bar_kJ_mol": {"100 °C": 47.9, "200 °C": 44.5, "300 °C": 40.9, "400 °C": 37.3}, "paths": [{"whole_spin": "singlet", "tries": 64, "path": "The lowest found. A lower one may exist.", "stages": [{"no_barrier": "On the potential the free reactants can fall together into the products' complex with no barrier. ωB97X-D3(BJ) single points at 20 places on that approach, from +1 to -78 kJ/mol over those molecules in their lowest spins, show none over 4 kJ/mol, though one between two of them wouldn't show, and that functional and basis tend to bind more than ωB97M-V does."}], "lowest_complexes_found": [{"what": "the reactants' complex", "enthalpy_over_the_free_reactants_at_298_K_kJ_mol": {"ωB97M-V": -154.0, "PW6B95-D3(BJ)": -171.3, "PBE0-D3(BJ)": -178.6, "r²SCAN-D4": -172.1, "range": "24.6 kJ/mol, 15% of their mean size", "signs": "agree"}, "entropy_at_298_K_J_mol_K": -150.3, "parting": ["Ta–Br 2.46 Å, order 1.18", "B–H 1.26 Å, order 0.63"], "forming": ["Ta–H 2.00 Å, order 0.32", "B–Br 3.64 Å, order 0.00"], "other_bonds_between_the_two": ["Ta–B 2.18 Å, order 0.61", "Ta–H 2.02 Å, order 0.30", "H–B 1.26 Å, order 0.63"], "charge_on_the_first_reactants_atoms_e": 0.03}]}], "rates": {"no_saddle": "The methods enter only by the reaction's free energy, so their agreement says nothing of the rate's error.", "°C": [100, 200, 300, 400], "log10_rate_constant_cm3_per_molecule_and_s": {"ωB97M-V": [-16.3, -14.4, -13.2, -12.4], "PW6B95-D3(BJ)": [-17.8, -15.6, -14.2, -13.2], "PBE0-D3(BJ)": [-17.1, -15.1, -13.7, -12.8], "r²SCAN-D4": [-18.0, -15.8, -14.4, -13.3], "CCSD(T)": [-17.0, -15.0, -13.7, -12.7], "range": [1.7, 1.4, 1.2, 0.9]}, "ωB97M-V_log10_chance_per_collision": [-7.1, -5.3, -4.1, -3.3], "ωB97M-V_limited_at_300_°C_by": "the products' parting, so this is only a ceiling, and the need to line up can make the real rate far lower"}, "doubts": ["Some of these results are doubtful; see the notes after them."], "notes_on_the_results": {"doubts": ["At 100 °C and 1 bar a complex's free energy in ωB97M-V is 98 kJ/mol under both the free reactants' and the products'. So once collisions have cooled it the pair can be held there, and the products may come far more slowly than this rate, which counts only free reactants."]}, "run_times": ["search over shapes, conformers and spins, with the learned potential OrbMol-v2, 4 runs (4 to 6 atoms): 12 to 24 s each on 4 vCPUs (AMD EPYC).", "ωB97X-D3(BJ) relaxations and vibrations, and single points in four functionals, in PySCF, 4 runs (6 atoms): 162 to 415 s each on 8 vCPUs (AMD EPYC, Intel Xeon).", "search for forms with the ligands in other places, with the learned potential OrbMol-v2, 2 runs (6 atoms): 25 to 31 s each on 4 vCPUs (AMD EPYC).", "ωB97X-D3(BJ) relaxations and vibrations, and single points in four functionals, in PySCF, 2 runs (4 atoms): 14 to 43 s each on 4 vCPUs (AMD EPYC).", "search for a reaction's path, with the learned potential OrbMol-v2 (10 atoms): 135 s on 16 vCPUs (Intel Xeon).", "ωB97X-D3(BJ) single points along a path, in PySCF (10 atoms): 239 s on 8 vCPUs (Intel Xeon).", "ωB97X-D3(BJ) relaxation of a complex, its vibrations, and single points in four functionals, in PySCF (10 atoms): 885 s on 8 vCPUs (AMD EPYC).", "CCSD(T) in a triple-zeta basis, and MP2 in that and a quadruple-zeta one, in PySCF (6 atoms): 317 s on 16 vCPUs (AMD EPYC).", "CCSD(T) in a triple-zeta basis, and MP2 in that and a quadruple-zeta one, in PySCF, 2 runs (4 atoms): 5 to 48 s each on 4 vCPUs (AMD EPYC).", "CCSD(T) in a triple-zeta basis, and MP2 in that and a quadruple-zeta one, in PySCF (6 atoms): 277 s on 8 vCPUs (AMD EPYC)."]}